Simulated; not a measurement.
{"series": "Selective deposition: Ru(EtCp)₂ [bis(ethylcyclopentadienyl)ruthenium] on a layer of each inhibitor on hydroxylated monoclinic HfO₂(-111), with 2.3 terminal OH and 2.3 bridging OH per nm²", "what_changes": "the inhibitor", "about": "These values are gathered from the members' own records, and the series may have further members that aren't given here. A pair of members is compared in the methods that have both. The methods disagree on it if two put it in opposite orders, each by more than any stated margin, and it's otherwise too close to tell if one is within that margin. Signs are counted likewise. A percentage is null where the mean size is within the margin. Agreement between methods doesn't show that they're right.", "quantities": [{"quantity": "the whole precursor's adsorption energy on the full layer, in eV", "methods_and_checks": ["Plane-wave PAW DFT on slabs in the DFT code. Learned potentials proposed the structures, r²SCAN+rVV10 converged them, and any other method is a single point on those. Energies have no zero-point terms. Each member has the fastest of its searched reactions, by transition-state theory at 250 °C and 10 Pa, so the sort can change along the series. A product can fall back until its by-product leaves, or until a further step uses it up, which is assumed to take a second. An H atom that splits off an arriving molecule on a metal is assumed not to return. The layer is one packing in a small periodic cell, on an ideal slab, and a missing molecule repeats in every cell. A real layer has a range of gaps, and boundaries and dirt, and can spread aside to make room. A co-reactant can also change it, as by hydrolysing a silane's remaining ligands. So these numbers don't say whether a real film grows. No barrier in a layer has been checked against a measurement. Forty cases on layers were searched again, from another seed and with twice the effort. In r²SCAN+rVV10, 76 bound states moved by 0.06 eV on average (5% of the binding), and three were lower by 0.2 to 0.9 eV. 126 reactions' tops moved by 0.15 eV (13% of their mean distance from the gas's level): 12 were lower by 0.2 to 1.3 eV, and 14 higher by 0.2 to 1.0. So the fastest rate at 250 °C moved over a hundredfold on 17 of 75 faces. Both searches share their potentials and their rules for sites, and can miss the same path. These are calculated steps on ideal slabs, and no forecast of whether or where a film grows, even where the methods agree. A rule that we built on such steps called 22 of 50 published cases of selective deposition rightly (44%), where always saying “no selectivity” gets 25."], "members": [{"member": "BuSH [butanethiol]", "r²SCAN+rVV10": -0.69, "rev-vdW-DF2": -0.61, "optB88-vdW": -0.93, "HSE06-D3(BJ)": -0.73, "ωB97M-V": -0.84}]}, {"quantity": "the energy of the fastest reaction's top on the full layer, from the reactants, in eV"}, {"quantity": "the whole precursor's adsorption energy on the layer with one molecule missing, in eV", "methods_and_checks": ["Plane-wave PAW DFT on slabs in the DFT code. Learned potentials proposed the structures, r²SCAN+rVV10 converged them, and any other method is a single point on those. Energies have no zero-point terms. Each member has the fastest of its searched reactions, by transition-state theory at 250 °C and 10 Pa, so the sort can change along the series. A product can fall back until its by-product leaves, or until a further step uses it up, which is assumed to take a second. An H atom that splits off an arriving molecule on a metal is assumed not to return. The layer is one packing in a small periodic cell, on an ideal slab, and a missing molecule repeats in every cell. A real layer has a range of gaps, and boundaries and dirt, and can spread aside to make room. A co-reactant can also change it, as by hydrolysing a silane's remaining ligands. So these numbers don't say whether a real film grows. No barrier in a layer has been checked against a measurement. Forty cases on layers were searched again, from another seed and with twice the effort. In r²SCAN+rVV10, 76 bound states moved by 0.06 eV on average (5% of the binding), and three were lower by 0.2 to 0.9 eV. 126 reactions' tops moved by 0.15 eV (13% of their mean distance from the gas's level): 12 were lower by 0.2 to 1.3 eV, and 14 higher by 0.2 to 1.0. So the fastest rate at 250 °C moved over a hundredfold on 17 of 75 faces. Both searches share their potentials and their rules for sites, and can miss the same path. These are calculated steps on ideal slabs, and no forecast of whether or where a film grows, even where the methods agree. A rule that we built on such steps called 22 of 50 published cases of selective deposition rightly (44%), where always saying “no selectivity” gets 25."], "members": [{"member": "BuSH [butanethiol]", "r²SCAN+rVV10": -1.03, "rev-vdW-DF2": -0.91, "optB88-vdW": -1.3, "HSE06-D3(BJ)": -1.1, "ωB97M-V": -1.22}]}, {"quantity": "the energy of the fastest reaction's top on the layer with one molecule missing, from the reactants, in eV"}]}